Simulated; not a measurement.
{"title": "A molecule parts over two of the surface's atoms (the etchant: HBr; the proton's relay: none; the surface: bare rutile SnO₂(110); the earlier steps: 3 × HBr on one Sn; the atoms to which its halves are drawn: Sn and O)", "sort": "a molecule parts over two of the surface's atoms", "series": [{"series": "A molecule parts over two of the surface's atoms (the etchant: HBr; the proton's relay: none; the earlier steps: 3 × HBr on one cation; the atoms to which its halves are drawn: a cation and O)", "what_changes": "the surface and its site", "here": "bare rutile SnO₂(110); Sn and O"}, {"series": "A molecule parts over two of the surface's atoms (the etchant: HBr; the proton's relay: none; the surface: bare rutile SnO₂(110); the atoms to which its halves are drawn: Sn and O; the earlier steps' gas: HBr)", "what_changes": "the number of earlier steps on that atom", "here": "3"}, {"series": "A molecule parts over two of the surface's atoms (the etchant: HX; the proton's relay: none; the surface: bare rutile SnO₂(110); the earlier steps: 3 × HX on one Sn; the atoms to which its halves are drawn: Sn and O)", "what_changes": "the halogen X", "here": "Br"}], "method": "The structures were to be converged with r²SCAN+rVV10 on a slab, in VASP 6.6.1, after any search for them with a learned potential.", "no_result": "The step wasn't searched, since the product of the earlier step *SnBr₂ + *O + HBr(g) → *SnBr₂–Br + *O–H rearranged as it relaxed. ", "run_times": ["search for the lowest product with the learned potential PET-MAD and D3(BJ), 5 runs (146 to 150 atoms): 363 to 650 s each on 16 vCPUs (AMD EPYC).", "r²SCAN+rVV10 relaxation in VASP, with the learned potential PET-MAD choosing the steps (144 atoms): 1,544 s on 16 vCPUs (AMD EPYC).", "r²SCAN+rVV10 single point in VASP, after a rough start in RPBE, 9 runs (144 to 150 atoms): 328 to 1,808 s each on 32 vCPUs (AMD EPYC, Intel Xeon).", "r²SCAN+rVV10 relaxation of a molecule in VASP, with the learned potential PET-MAD choosing the steps (2 atoms): 61 s on 8 vCPUs (AMD EPYC).", "r²SCAN+rVV10 single point of a molecule in VASP, after a rough start in RPBE (2 atoms): 95 s on 8 vCPUs (AMD EPYC).", "r²SCAN+rVV10 relaxation in VASP, with the learned potential PET-MAD choosing the steps, 8 runs (146 to 150 atoms): 524 to 1,880 s each on 32 vCPUs (AMD EPYC, Intel Xeon)."]}